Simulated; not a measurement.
{"formula": "La5As2O10Cl", "space_group": "C2/m", "property": "effective masses", "method": {"name": "r²SCAN without spin–orbit coupling or phonons, as the bare bands' conductivity masses, averaged over each edge's carriers at 300 K", "program": "The DFT code and BoltzTraP2 26.3.1", "known_error": "We have no test on bands as narrow as its holes', whose masses depend strongly on the functional, and whose real carriers often hop as small polarons, while in our tests the electrons' masses of 12 semiconductors were 8% off HSE06's."}, "notes": ["A carrier's mass is the harmonic mean over directions.", "The distance to the next band is the least at one k-point, among the states within 0.1 eV of the edge.", "Coordinates of k are in the reciprocal axes of the conventional cell.", "The remaining notes are on the crystal's structure and ground state.", "The gap in r²SCAN is typically 20 to 30% too narrow, by our tests."], "structure": {"cell": {"a": 12.773, "b": 5.76, "c": 9.264, "beta": 117.41}, "sites": [["La", "2a", 0, 0, 0], ["La", "4i", 0.2489, 0, 0.8649], ["La", "4i", 0.5014, 0, 0.2938], ["As", "4i", 0.2167, 0, 0.3879], ["O", "4i", 0.3541, 0, 0.3856], ["O", "8j", 0.1204, 0.2546, 0.917], ["O", "8j", 0.1423, 0.2319, 0.2487], ["Cl", "2c", 0, 0, 0.5]], "relaxed_in": "r²SCAN", "starting_structure": "a guess, made by putting other elements into another crystal's structure, and relaxing or resizing it with learned potentials"}, "values": {"electron_mass_mₑ": 1.1, "electron_masses_by_direction_mₑ": {"at 11° from the normal to the ab plane": 0.93, "along b": 1.2, "at 11° from a": 1.3}, "electron_density_of_states_mass_mₑ": 1.1, "effective_density_of_conduction_states_at_300_K_per_cm3": 2.7e+19, "conduction_bottom_at": "Γ", "distance_to_the_next_conduction_band_eV": 0.35, "hole_mass_mₑ": 6.1, "hole_masses_by_direction_mₑ": {"at 2° from c": 3.4, "along b": 8.3, "at 2° from the normal to the bc plane": 13}, "hole_density_of_states_mass_mₑ": 8.3, "effective_density_of_valence_states_at_300_K_per_cm3": 6e+20, "valence_top_at": "zone-boundary point k = (0.5, 0.5, 0)", "distance_to_the_next_valence_band_eV": 0.14}, "ground_state": {"method": "r²SCAN", "program": "dft", "energy_above_hull_meV_per_atom": 0, "magnetic_order": "none"}, "run_times": {"this_property": ["r²SCAN single point with band energies, 5 runs (18 atoms, 36 k-points): from 12 s (bands at 57 k-points) to 47 s (bands at 293 k-points) on 16 vCPUs, summing to 2.2 min.", "BoltzTraP2, band interpolation and Boltzmann transport (18 atoms, 4 bands, 440 irreducible k-points): 6 s on 4 vCPUs (AMD EPYC).", "Together these used 36 vCPU-minutes."]}}